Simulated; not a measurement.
{"material": "P6₃/mmc La(0001) on C2/c GdNbO₄(22-1)", "family": "metals on semiconductors and insulators", "design": {"substrate": "GdNbO4", "film": "La", "fit": 1}, "method": "One abrupt interface between two stoichiometric slabs in vacuum, at 0 K, with the film strained to the substrate. Indices are on the axes of each space group's standard setting. Each crystal was relaxed beforehand in r²SCAN+rVV10 in VASP. The learned potential PET-MAD ranked its faces and endings, and with D3 chose the arrangement, and but for magnetic metals and some other magnets set the film's thinning and inner displacements and each slab's far face, which DFT holds as they are. r²SCAN+rVV10 in our DFT code (PAW, 480 eV, dipole correction) relaxed up to 6 Å on each side of the interface, and the same atoms of each slab alone, for up to three pairs of endings. The values are those of the pair with the highest work of separation less the cost of its two cuts, which is the potential's less what the bare slabs gain in DFT. Band edges are those of the unstrained bulk crystals in HSE06, plus any spin–orbit shift from r²SCAN in VASP, lined up by the atoms' potentials in each slab's middle, and followed to the interface along any field there.", "check_against_measurements": {"summary": "The barriers were compared with published measurements on 249 pairs, whatever face was measured and with a pair's two barriers related by its measured gap, and were 0.45 eV off for electrons and 0.53 for holes (root mean square), with the largest misses on wide gaps. Their differences between two substrates under one metal beat predicting none, though for electrons only narrowly without the gaps of over 5 eV, but those between two metals on one substrate didn't: they were 0.44 eV off against 0.38, though 70% of those measured at 0.2 eV or more had the right sign. The works were compared with those of 62 pairs, mostly from liquid drops on ceramics or glass and then raised by 28% (the median by which the solid metals' calculated surface energies exceed their liquids' measured surface tensions), and were 0.76 J/m² too high on average, most of all on nitrides, SiC and diamond, and their differences were worse than predicting none (1.04 against 0.54 J/m²). The dipole is unchecked. Where two metals' barriers were calculated to differ by 0.65 eV or more, the measured difference was typically a third of that, so a ranking of metals is the calculation's, and may not hold in real contacts. The 25 electron barriers that were calculated at 0.6 eV or less, with 1.5 eV or more for holes, were 0.5 eV too low on average. About a fifth of the library was added after this comparison: most of its magnets, ordered alloys and semimetals, every crystal of over 24 atoms, and those with Pr, Nd or a noble gas. Eleven electron barriers with those metals, seven of them Cr's, were then 0.77 eV off, or 0.43 without Cr on BN, which was 2.2 eV too low. Three more were stopped unfinished.", "properties": {"electron barrier": {"bar": "missed, with an error in a change of substrate of 0.63 eV, against a bar of 0.40 and 1.31 for predicting no change", "least_change_taken_as_resolved": "0.65 eV"}, "hole barrier": {"bar": "missed, with an error in a change of substrate of 0.80 eV, against a bar of 0.40 and 1.71 for predicting no change", "least_change_taken_as_resolved": "0.8 eV"}}, "failed": {"a barrier's change between two metals on one substrate": "an error of 0.44 eV, against a bar of 0.40 and 0.38 for predicting no change", "work of separation": "an error in a change of 1.04 J/m², against a bar of 0.45 and 0.54 for predicting no change"}}, "known_limit": "Against measurements of liquid metals on crystals with a gap, this method's works of separation did worse than predicting no change. They are those of ideal, clean faces, and can be many times the measured ones, above all on diamond, SiC and nitrides. Where our DFT code holds a lanthanide's 4f shell in the core, it uses pslibrary's PAW files with an added f projector. That projector was set by agreement with VASP, so a repeat in VASP isn't wholly independent.", "warnings": ["The 4f electrons of Gd are held in the core, as for a trivalent atom, by pslibrary's PAW files with an added f projector that was set by agreement with VASP.", "Nothing tests how far the two crystals would react in time, or whether this interface could be grown. Other faces, endings or oxygen contents can give very different values."], "caution": "Some of these results are doubtful; see the notes after them.", "substrate": {"formula": "GdNbO4", "space_group": "C2/c", "lattice_lengths_A": [7.089, 11.015, 5.095], "face": "(22-1)", "cells_in_the_ending": 1, "outer_planes_before_relaxing": "O, O₃ at 1.1 Å, Gd₂Nb₂ at 1.7 Å, O₃ at 2.3 Å", "on_the_relaxed_bare_face": "each element's outermost atom lies at a depth of 0.0 Å for O, 1.7 Å for Nb and 1.8 Å for Gd", "hse06_gap_eV": 5.19, "r2scan_rvv10_gap_without_spin_orbit_coupling_eV": 4.12, "spin_orbit_coupling_included": true, "bare_ionisation_energy_eV": 8.02, "bare_electron_affinity_eV": 2.83}, "film": {"formula": "La", "space_group": "P6_3/mmc", "lattice_lengths_A": [3.75, 3.75, 11.956], "face": "(0001)", "cells_in_the_ending": 1, "outer_planes_before_relaxing": "La, La at 3.0 Å", "note": "The lattice lengths are the unstrained crystal's, and the bare levels the strained film's.", "bare_work_function_eV": 3.39}, "fit": "4 cells of La(0001) on 1 of GdNbO₄(22-1), with [1-100] along [1-10], in 50.0 Å² and 100 atoms; the film is strained by +2.6% and +0.0% in the plane and −1.4% along its normal", "values": {"electron_barrier_eV": 0.73, "hole_barrier_eV": 4.46, "work_of_separation_J_per_m2": 1.93, "shortest_distance_across_A": 2.39, "interface_dipole_eV": -0.17}, "standard_errors": {}, "definitions": {"electron_barrier_eV": "The substrate's conduction edge less the Fermi level.", "hole_barrier_eV": "The Fermi level less the substrate's valence edge.", "work_of_separation_J_per_m2": "The energy to part the interface into two relaxed slabs, with the film still strained.", "shortest_distance_across_A": "The shortest distance between an atom of the substrate and one of the film.", "interface_dipole_eV": "How far joining raises the film's levels against the substrate's, from where a common vacuum level puts them."}, "search": ["the learned potential PET-MAD, with D3's dispersion, relaxed 32 placings, and has a work of separation of 1.93 J/m² for this one", "GdNbO₄ ends, before relaxing and in one cell of its face, in O, O₃ at 1.1 Å, Gd₂Nb₂ at 1.7 Å, O₃ at 2.3 Å", "La ends, before relaxing and in one cell of its face, in La, La at 3.0 Å", "the potential has no spin, and was given Y in place of Gd"], "other_endings": [], "bonding": "shortest distance across 2.39 Å (La–O, the film's atom first); contacts within 1.17 times their covalent radii and 0.7 Å of both atoms' shortest: La–O 12.0 per nm² at 2.39–2.64 Å", "structure": {"cell_A": [[6.549, 0.0, 0.0], [-0.183, 7.638, 0.0], [0.0, 0.0, 44.8]], "symbols": "O O O O Nb Gd Gd Nb O O O O O O O O Nb Gd Gd Nb O O O O O O O O Nb Gd Gd Nb O O O O O O O O Nb Gd Gd Nb O O O O O O O O Nb Gd Gd Nb O O O O O O O O Nb Gd Gd Nb O O O O O O O O Nb Gd Gd Nb O O O O La La La La La La La La La La La La La La La La", "substrate_atoms": 84, "positions_from_the_learned_potential_A": [[4.01, 3.94, 6.87], [2.44, 6.44, 7.9], [0.14, 4.34, 7.97], [0.04, 0.1, 8.12], [0.76, 6.06, 8.52], [4.33, 0.12, 8.73], [0.86, 2.28, 8.75], [4.35, 4.04, 8.56], [5.14, 2.3, 9.01], [4.9, 5.81, 9.28], [2.62, 3.64, 9.3], [2.35, 0.74, 9.8], [0.92, 5.77, 10.36], [0.55, 2.62, 10.87], [4.82, 0.48, 10.91], [4.58, 3.97, 11.23], [5.35, 2.27, 11.46], [2.23, 4.18, 11.52], [5.53, 6.05, 11.6], [2.49, 0.35, 11.64], [3.13, 6.29, 11.99], [3.08, 2.09, 12.22], [0.77, 0.06, 12.26], [0.31, 4.55, 12.81], [5.59, 1.98, 13.26], [5.12, 6.5, 13.82], [2.81, 4.44, 13.86], [2.77, 0.25, 14.08], [3.39, 6.18, 14.41], [0.39, 0.46, 14.5], [3.69, 2.37, 14.55], [0.5, 4.28, 14.63], [1.31, 2.57, 14.96], [1.08, 6.02, 15.19], [5.32, 3.96, 15.22], [5.03, 0.84, 15.79], [3.58, 5.91, 16.24], [3.29, 2.79, 16.8], [0.99, 0.73, 16.83], [0.76, 4.18, 17.06], [1.56, 2.47, 17.39], [4.93, 4.38, 17.48], [1.68, 6.3, 17.52], [5.23, 0.57, 17.61], [5.85, 6.5, 17.94], [5.8, 2.32, 18.17], [3.5, 0.26, 18.2], [3.02, 4.77, 18.77], [1.75, 2.2, 19.21], [1.28, 6.72, 19.78], [5.53, 4.66, 19.81], [5.48, 0.48, 20.04], [6.1, 6.4, 20.37], [3.1, 0.68, 20.46], [6.4, 2.59, 20.5], [3.22, 4.5, 20.59], [4.02, 2.79, 20.92], [3.79, 6.25, 21.15], [1.49, 4.18, 21.18], [1.2, 1.06, 21.75], [6.29, 6.13, 22.19], [5.99, 3.01, 22.76], [3.66, 0.93, 22.81], [3.47, 4.41, 23.05], [4.27, 2.7, 23.3], [1.07, 4.64, 23.37], [4.4, 6.51, 23.43], [1.41, 0.78, 23.53], [2.01, 6.69, 23.95], [1.93, 2.56, 24.08], [6.22, 0.45, 24.11], [5.74, 5.05, 24.68], [4.45, 2.37, 25.17], [3.95, 7.04, 25.74], [1.67, 4.84, 25.75], [1.65, 0.75, 25.96], [2.21, 6.63, 26.25], [5.86, 0.85, 26.25], [2.51, 2.86, 26.27], [5.89, 4.62, 26.51], [0.17, 2.9, 26.92], [-0.03, 6.45, 26.95], [4.13, 4.33, 27.05], [2.5, 6.63, 28.14], [3.62, 6.48, 37.93], [5.8, 6.47, 35.19], [3.85, 2.66, 32.23], [3.61, 4.74, 29.36], [3.71, 2.66, 37.93], [5.89, 2.65, 35.19], [3.72, 6.53, 32.25], [3.55, 0.78, 29.6], [0.39, 4.57, 37.93], [2.57, 4.56, 35.19], [0.61, 0.78, 32.13], [0.34, 2.76, 29.46], [0.49, 0.75, 37.93], [2.66, 0.74, 35.19], [0.49, 4.58, 32.23], [0.24, 6.51, 29.37]], "relaxed_positions_A": [[4.01, 3.94, 6.87], [2.44, 6.44, 7.9], [0.14, 4.34, 7.97], [0.04, 0.1, 8.12], [0.76, 6.06, 8.52], [4.33, 0.12, 8.73], [0.86, 2.28, 8.75], [4.35, 4.04, 8.56], [5.14, 2.3, 9.01], [4.9, 5.81, 9.28], [2.62, 3.64, 9.3], [2.35, 0.74, 9.8], [0.92, 5.77, 10.36], [0.55, 2.62, 10.87], [4.82, 0.48, 10.91], [4.58, 3.97, 11.23], [5.35, 2.27, 11.46], [2.23, 4.18, 11.52], [5.53, 6.05, 11.6], [2.49, 0.35, 11.64], [3.13, 6.29, 11.99], [3.08, 2.09, 12.22], [0.77, 0.06, 12.26], [0.31, 4.55, 12.81], [5.59, 1.98, 13.26], [5.12, 6.5, 13.82], [2.81, 4.44, 13.86], [2.77, 0.25, 14.08], [3.39, 6.18, 14.41], [0.39, 0.46, 14.5], [3.69, 2.37, 14.55], [0.5, 4.28, 14.63], [1.31, 2.57, 14.96], [1.08, 6.02, 15.19], [5.32, 3.96, 15.22], [5.03, 0.84, 15.79], [3.58, 5.91, 16.24], [3.29, 2.79, 16.8], [0.99, 0.73, 16.83], [0.76, 4.18, 17.06], [1.56, 2.47, 17.39], [4.93, 4.38, 17.48], [1.68, 6.3, 17.52], [5.23, 0.57, 17.61], [5.85, 6.5, 17.94], [5.8, 2.32, 18.17], [3.5, 0.26, 18.2], [3.02, 4.77, 18.77], [1.75, 2.2, 19.21], [1.28, 6.72, 19.78], [5.53, 4.66, 19.81], [5.48, 0.48, 20.04], [6.1, 6.4, 20.37], [3.1, 0.68, 20.46], [6.4, 2.59, 20.5], [3.22, 4.5, 20.59], [4.02, 2.79, 20.92], [3.79, 6.25, 21.15], [1.49, 4.18, 21.18], [1.2, 1.06, 21.75], [6.29, 6.13, 22.19], [6.0, 3.01, 22.77], [3.69, 0.95, 22.81], [3.48, 4.4, 23.03], [4.28, 2.69, 23.37], [1.07, 4.62, 23.44], [4.39, 6.5, 23.51], [1.41, 0.79, 23.56], [2.01, 6.71, 23.91], [1.97, 2.55, 24.11], [6.21, 0.49, 24.13], [5.78, 5.07, 24.74], [4.47, 2.42, 25.22], [3.93, 7.02, 25.78], [1.71, 4.85, 25.79], [1.64, 0.72, 25.96], [2.2, 6.64, 26.37], [5.86, 0.81, 26.34], [2.53, 2.86, 26.39], [5.93, 4.59, 26.6], [0.17, 2.86, 26.97], [-0.01, 6.44, 27.05], [4.17, 4.37, 27.18], [2.55, 6.63, 28.22], [2.56, 4.78, 38.29], [4.74, 4.77, 35.55], [3.63, 2.67, 32.47], [3.58, 4.67, 29.48], [2.65, 0.96, 38.29], [4.83, 0.95, 35.55], [3.55, 6.55, 32.51], [3.5, 0.76, 29.81], [-0.67, 2.87, 38.29], [1.51, 2.86, 35.55], [0.44, 0.72, 32.4], [0.33, 2.85, 29.51], [-0.58, -0.95, 38.29], [1.6, -0.96, 35.55], [0.31, 4.57, 32.48], [0.26, 6.25, 29.47]], "largest_force_eV_per_A": 0.069}, "notes_on_the_results": {"warnings": ["The joined cell has rearranged, moving an atom of La in La by 1.4 Å, and another search could end elsewhere.", "Alone, the slab of La has rearranged, moving an atom of La by 2.0 Å. Its bare levels are that slab's, and the work is measured against it."]}, "run_times": ["structure search with the learned potential PET-MAD and D3 (100 atoms): 256 s on 16 vCPUs (AMD EPYC).", "r²SCAN+rVV10 potentials and edges of a bulk crystal in our DFT code (12 atoms): 18 s on 16 vCPUs (AMD EPYC).", "HSE06 band edges of a bulk crystal in our DFT code (12 atoms): 48 s on 16 vCPUs (AMD EPYC).", "r²SCAN+rVV10 relaxation of a slab in our DFT code, 4 runs (16 to 100 atoms): 105 to 3,848 s each on 16 vCPUs (Intel Xeon).", "r²SCAN+rVV10 single point of a slab in our DFT code, 3 runs (16 to 100 atoms): 105 to 1,092 s each on 16 vCPUs (Intel Xeon)."]}